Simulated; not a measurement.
{"film": "amorphous Sn–Zn oxide (Sn:Zn = 1:2)", "defect": "an oxygen vacancy", "series": "Oxygen vacancies in amorphous Sn–Zn oxide (Sn:Zn = 1:2), from site to site", "method": "Plane-wave PAW DFT in our DFT code, at the one k-point (¼, ¼, ¼) and at the film's own fixed lattice. r²SCAN found the structures, with the middle of a smooth cutoff at 330 eV in the searches and then at 540 eV. HSE06, DD-PBE0 and HISS are single points at those structures, at 510 eV. DD-PBE0 has 1/ε∞ = 0.269 of exact exchange, by the film's calculated ε∞, and HISS is a double range-separated hybrid. An even number of electrons was relaxed without spin, and then tested for a lower magnetic state in r²SCAN, but in the hybrids only at saddles with a narrow gap. \"HSE06, relaxed\" is no single point, but has each structure converged again in HSE06. At each charge DFT relaxed starting structures about the site, and for a full shell that stayed there a learned potential proposed more. The lowest form at the site was taken, which needn't be the lowest in the cell. Where hops were searched, it then settled, step by step, into any lower minimum that it reaches with its electrons kept, either over less than 0.2 eV or, if that minimum is no hop away, by a way no higher than its lowest hop. Values are for the settled form unless they say otherwise. A vacancy lies at that O site of the perfect film which is left over when all O are matched to those by the least movement, so it can move while trapped electrons stay on some of the same metals. An ionised one often settles at another site, and its main level then includes that move. Annealing, which wasn't done, would let an ionised one find lower sites and the glass close up further about it, and so raise its levels. Where no other start held two electrons, some moved metals or an O by 1 to 3 Å to make room for them, and how fast such a form arises is unknown. A hop moves an O or H by over 1.5 Å to another site, or changes what an H is bonded to. It keeps any trapped electrons at every minimum and saddle on its way, and in r²SCAN has a barrier back of at least 0.15 eV. Its barrier is r²SCAN's highest saddle over the start, with no zero-point energy or correction for images. Where it has several, those within 0.1 eV of that one were tested too, and some lower ones, as where its prefactor is large. Its rate adds the waiting time over any of them that lengthens the wait by a quarter or more in some method. An untested one may still be the slowest. A rate is along that one way, and counts no time in any minimum but the start. A hop's end may fall further. A single hop may be undone, so these aren't the activation energies of diffusion. Climbing-image nudged elastic bands (NEBs) ran towards the likeliest neighbouring minima. A saddle was sought at each hump, and any that converged was relaxed down both sides, until saddles, or NEBs with no hump, joined the two ends, or a few rounds had run. The lowest hops found are given, with each sort of end in turn. Rates are from harmonic transition-state theory with quantum modes and no thermal expansion, times Skodje and Truhlar's tunnelling factor for a parabolic barrier. A prefactor is one saddle's rate divided by exp(−barrier/kT), so it includes the zero-point energy, which the barrier leaves out. Every method's rate has r²SCAN's prefactor, in which any other mode within 15 cm⁻¹ of zero counts as 15. The modes are the whole cell's, at the lower cutoff. Structures and charges are r²SCAN's. A metal counts as bonded to O and to H within 2.6 and 2.35 Å for Sn and 2.5 and 2.25 Å for Zn. A bond to O is broken or made if it passes that by 0.15 Å on both sides. Coordinates are in Å from the O, the vacant site, the H or the middle of two H.", "film's_making": "The film is modelled by 6 cubic and periodic cells of 154 atoms, with no surface and no hydrogen of their own. They're fully oxidised (Sn at +4, Zn at +2), so no cation dopes them, and they have no carriers. A learned potential cooled each from a melt, at 30 K/ps from 1,900 to 700 K, at no pressure. Its cations began mixed at random, and cells so small can't show whether they would separate. 1 more of this film's cells was dropped for beginning to crystallise. r²SCAN relaxed the cells to zero pressure, though a cube keeps a shear stress, mostly of 1 to 2 GPa, and aged them: it put a vacancy (neutral, and +2) or a proton at each O, or a hydride beside each metal atom, relaxed, undid that and relaxed again, and kept forms that were over 0.04 eV lower with no O–O or metal–metal bond. A wider search can still find lower ones. A sputtered or ALD film isn't made so, and its structure may differ.", "known_errors": "A random sample of defects was repeated, across some tens of amorphous oxides of In or Sn with various other cations. At the same structures, 55 r²SCAN barriers differed in VASP by 0.04 eV (root mean square; 5% of their mean). Against the RPA at the same structures, 227 barriers differed by 14% of their mean in r²SCAN, 8% in HSE06, 7% in DD-PBE0 and 18% in HISS (root mean squares). On average r²SCAN's were 7% lower, and HISS's 7% higher. The following tests are of the same methods in amorphous In–Ga–Zn oxides, and not in this film. At 34 sites r²SCAN's search was repeated with twice the effort and another seed. Of their 50 lowest barriers, 37 stayed within 0.05 eV. The rest moved by a median of 24%, and three several-fold, mostly as the defect began in another form. At the full cutoff and with opposite finite differences, 12 hops' r²SCAN prefactors moved by 0.08 of a decade (root mean square; 20%), but the harmonic approximation itself wasn't tested. Converged again in cells eight times as large, in r²SCAN at the lower cutoff, 61 barriers moved by 0.10 eV (root mean square; 12% of their mean), and most where the defect rearranges the film widely. Nine more had saddles whose filled level lay over r²SCAN's conduction edge or within 0.3 eV of it, and at least four of those ionised. Even with their electrons kept at the defect, the nine fell by 25% on average (17% in HSE06 at those structures), and two by over 75%. ", "lab_check": "Nothing that this method gives for defects in this film has been checked against measurements. Against six measured amorphous oxides with Sn or Mg, HSE06's gaps were on average 31% too narrow, and HISS's and DD-PBE0's 12 and 15% off (root mean squares). What follows is of the same method in oxides of In, Ga and Zn alone. We found no measured barrier or rate that is known to be this defect's, so these values are unchecked. Models of films' anneals and transistors' drift that were built on like calculations have missed their tests against measurements.", "cell": {"atoms": "Sn22 Zn44 O88", "side_Å": 12.42, "film's_density_g/cm³": 5.98}, "site": "cell 6, site 70 (SnZn3), an O that was chosen at random, apart from its cell's others", "charges": [{"charge": "+2", "start": {"vacant_O_site_in_the_perfect_film": {"its_metals_(and_how_many_O_each_has)": "Sn at 2.04 Å (6 O), Zn at 2.07 Å (4 O), Zn at 2.07 Å (5 O), Zn at 2.11 Å (5 O)", "Bader_charge_e": -1.31, "electron's_potential_energy_over_the_mean_at_O_eV": 0.38}}, "search": "11 relaxations at neighbouring places, 16 NEBs and 19 saddles", "hops": [{"hop": "the vacancy moves", "saddles_on_the_way": 1, "film's_change": {"furthest_move": "O by 2.39 Å", "move_over_0.5_Å": "3 O and 1 Zn", "bonds_broken": "1 Sn–O and 5 Zn–O", "bonds_made": "2 Sn–O and 5 Zn–O"}, "saddle": {"its_unstable_mode_moves_most": "O", "moving_O's_metals": "Zn at 1.92 Å (4 O), Zn at 1.92 Å (4 O), Zn at 1.94 Å (4 O)", "atoms_within_3.5_Å_of_the_moving_O_xyz": "O 0.00 0.00 0.00; Zn 1.27 1.40 0.31; Zn -1.03 -0.74 -1.44; Zn -1.33 -0.38 1.36; Zn -1.35 2.22 -0.64; O -2.06 -1.80 0.28; O -0.10 2.59 0.97; O 2.08 1.73 -1.42; O -0.26 -2.33 -2.04; O -2.62 1.61 0.78; O -2.11 0.68 -2.35; O -1.19 0.50 2.98; Zn 1.59 0.72 -2.93; Zn 0.83 -3.23 -0.74; Zn 3.22 -1.14 0.42; O 3.27 0.78 0.77", "imaginary_wavenumber_cm⁻¹": 115}, "end": {"metals_about_the_emptied_site": "Zn4"}, "end_over_the_start_eV": {"r²SCAN": -0.78, "HSE06": -0.76, "DD-PBE0": -0.76, "HISS": -0.76, "HSE06, relaxed": -0.75}, "barrier_eV": {"r²SCAN": 0.27, "HSE06": 0.32, "DD-PBE0": 0.33, "HISS": 0.41, "HSE06, relaxed": 0.28}, "barrier's_range_across_methods": {"eV": 0.14, "percent_of_their_mean": 42}, "zero-point_change_eV": -0.04, "rates": {"100 °C": {"prefactor_THz": 55.0, "log10_of_the_rate_per_second": {"r²SCAN": 10.1, "HSE06": 9.4, "DD-PBE0": 9.2, "HISS": 8.2, "HSE06, relaxed": 9.9}, "range_in_decades": 1.8}, "250 °C": {"prefactor_THz": 49.0, "log10_of_the_rate_per_second": {"r²SCAN": 11.1, "HSE06": 10.6, "DD-PBE0": 10.5, "HISS": 9.7, "HSE06, relaxed": 11.0}, "range_in_decades": 1.3}, "400 °C": {"prefactor_THz": 46.0, "log10_of_the_rate_per_second": {"r²SCAN": 11.6, "HSE06": 11.3, "DD-PBE0": 11.2, "HISS": 10.6, "HSE06, relaxed": 11.6}, "range_in_decades": 1.0}}}, {"hop": "the vacancy moves", "saddles_on_the_way": 2, "at_the_highest": "a rearrangement on the way", "film's_change": {"furthest_move": "O by 2.05 Å", "move_over_0.5_Å": "3 O", "bonds_broken": "1 Sn–O and 2 Zn–O", "bonds_made": "1 Sn–O and 3 Zn–O"}, "saddle": {"its_unstable_mode_moves_most": "O", "moving_O's_metals": "Sn at 2.00 Å (5 O), Sn at 2.01 Å (5 O)", "atoms_within_3.5_Å_of_the_moving_O_xyz": "O 0.00 0.00 0.00; Sn 1.90 -0.07 -0.63; Sn -1.23 -1.15 1.09; Sn -1.19 -1.36 -2.03; O -2.43 -1.11 -0.49; O -0.55 2.69 -0.30; O 1.18 -1.28 -2.15; Zn -0.60 1.93 -2.01; O 2.21 -1.77 0.49; O -0.87 -0.18 2.80; O 2.03 1.89 -0.99; O -0.40 -2.85 -0.76; Zn 0.44 1.25 2.77; O -1.26 0.42 -3.00; Zn -1.75 2.54 1.20; O -2.92 1.09 1.48; O -0.66 -2.94 1.76", "imaginary_wavenumber_cm⁻¹": 103}, "end": {"metals_about_the_emptied_site": "SnZn2"}, "end_over_the_start_eV": {"r²SCAN": 0.3, "HSE06": 0.35, "DD-PBE0": 0.37, "HISS": 0.54, "HSE06, relaxed": 0.36}, "barrier_eV": {"r²SCAN": 0.66, "HSE06": 0.71, "DD-PBE0": 0.72, "HISS": 0.86, "HSE06, relaxed": 0.72}, "barrier's_range_across_methods": {"eV": 0.21, "percent_of_their_mean": 28}, "zero-point_change_eV": -0.06, "other_saddles_that_slow_it": [{"over_r²SCAN's_highest_eV": {"r²SCAN": -0.02, "HSE06": -0.06, "DD-PBE0": -0.07, "HISS": -0.15}, "imaginary_wavenumber_cm⁻¹": 80, "zero-point_change_eV": -0.02, "prefactor_THz": {"100 °C": 11.0, "250 °C": 11.0, "400 °C": 11.0}}], "rates": {"100 °C": {"prefactor_THz": 440.0, "log10_of_the_rate_per_second": {"r²SCAN": 4.5, "HSE06": 4.2, "DD-PBE0": 4.1, "HISS": 2.9, "HSE06, relaxed": 4.1}, "range_in_decades": 1.6}, "250 °C": {"prefactor_THz": 370.0, "log10_of_the_rate_per_second": {"r²SCAN": 6.9, "HSE06": 6.8, "DD-PBE0": 6.7, "HISS": 6.0, "HSE06, relaxed": 6.7}, "range_in_decades": 1.0}, "400 °C": {"prefactor_THz": 340.0, "log10_of_the_rate_per_second": {"r²SCAN": 8.3, "HSE06": 8.2, "DD-PBE0": 8.1, "HISS": 7.6, "HSE06, relaxed": 8.1}, "range_in_decades": 0.7}}, "notes": ["Its rates count the other saddle given too, while the barrier and the prefactor beside them are those of r²SCAN's highest alone. A height over it is from single points at both saddles, as the search left them, with spin tested only at a narrow gap. Relaxed HSE06 takes HSE06's."]}, {"hop": "the vacancy moves", "saddles_on_the_way": 1, "film's_change": {"furthest_move": "O by 2.22 Å", "move_over_0.5_Å": "2 O", "bonds_broken": "2 Sn–O", "bonds_made": "1 Sn–O and 1 Zn–O"}, "saddle": {"its_unstable_mode_moves_most": "O", "moving_O's_metals": "Zn at 1.93 Å (4 O), Zn at 1.94 Å (4 O), Zn at 2.16 Å (4 O)", "atoms_within_3.5_Å_of_the_moving_O_xyz": "O 0.00 0.00 0.00; Zn -1.00 1.09 -1.25; Zn 0.87 -1.31 -1.14; Zn -0.85 0.82 1.81; Sn -0.97 -2.39 1.16; O 0.93 -2.65 0.43; O -1.01 -0.97 2.55; O 0.18 1.03 -2.81; Sn 3.00 0.36 0.10; O 2.68 -0.57 1.80; O 2.94 -1.16 -1.25; O -2.57 0.37 -2.23; O -2.20 2.54 -0.76; O 0.72 1.48 3.03; O -3.32 0.30 1.03", "imaginary_wavenumber_cm⁻¹": 126}, "end": {"metals_about_the_emptied_site": "Sn2Zn2"}, "end_over_the_start_eV": {"r²SCAN": 0.46, "HSE06": 0.45, "DD-PBE0": 0.45, "HISS": 0.46, "HSE06, relaxed": 0.43}, "barrier_eV": {"r²SCAN": 0.83, "HSE06": 0.86, "DD-PBE0": 0.88, "HISS": 0.99, "HSE06, relaxed": 0.85}, "barrier's_range_across_methods": {"eV": 0.16, "percent_of_their_mean": 19}, "zero-point_change_eV": -0.04, "rates": {"100 °C": {"prefactor_THz": 44.0, "log10_of_the_rate_per_second": {"r²SCAN": 2.5, "HSE06": 2.1, "DD-PBE0": 1.8, "HISS": 0.3, "HSE06, relaxed": 2.2}, "range_in_decades": 2.2}, "250 °C": {"prefactor_THz": 40.0, "log10_of_the_rate_per_second": {"r²SCAN": 5.6, "HSE06": 5.3, "DD-PBE0": 5.1, "HISS": 4.1, "HSE06, relaxed": 5.5}, "range_in_decades": 1.6}, "400 °C": {"prefactor_THz": 38.0, "log10_of_the_rate_per_second": {"r²SCAN": 7.4, "HSE06": 7.2, "DD-PBE0": 7.0, "HISS": 6.2, "HSE06, relaxed": 7.3}, "range_in_decades": 1.2}}}]}, {"charge": "0", "start": {"vacant_O_site_in_the_perfect_film": {"its_metals_(and_how_many_O_each_has)": "Sn at 2.04 Å (6 O), Zn at 2.07 Å (4 O), Zn at 2.07 Å (5 O), Zn at 2.11 Å (5 O)", "Bader_charge_e": -1.31, "electron's_potential_energy_over_the_mean_at_O_eV": 0.38}, "trapped_electrons": {"of_the_highest_filled_level": "Sn with 4 O has 31% (and gains 1.05 e)"}}, "search": "12 relaxations at neighbouring places, 12 NEBs and 11 saddles", "ionising": "It can give electrons to the conduction band. In r²SCAN the lowest such way found has its top 0.45 eV over the start. That is only an upper bound, and has no rate, since the band lies well over its true edge at this k-point. That way is lower than any hop that was found at this charge, so in r²SCAN it would probably ionise first.", "hops": [{"hop": "the vacancy moves", "saddles_on_the_way": 2, "at_the_highest": "a rearrangement on the way", "film's_change": {"furthest_move": "O by 3.03 Å", "move_over_0.5_Å": "3 O, 1 Sn and 1 Zn", "bonds_broken": "3 Sn–O and 3 Zn–O", "bonds_made": "3 Sn–O and 3 Zn–O"}, "saddle": {"its_unstable_mode_moves_most": "O", "moving_O's_metals": "Zn at 1.94 Å (5 O), Sn at 1.98 Å (5 O), Sn at 2.42 Å (6 O)", "atoms_within_3.5_Å_of_the_moving_O_xyz": "O 0.00 0.00 0.00; Zn -1.41 1.30 -0.30; Sn 0.99 -0.73 1.55; Sn -1.58 -1.80 -0.32; O 0.47 -2.37 -0.37; O -2.26 -0.18 -1.40; O -1.47 1.97 1.50; O -0.61 2.11 -1.97; Zn 0.78 -1.80 -2.29; O 2.87 -0.85 0.71; Zn 2.98 0.28 -0.96; O 1.02 0.80 2.91; Zn 1.03 2.86 -1.18; O -2.79 -1.44 1.29; Zn -1.38 0.72 -3.06", "imaginary_wavenumber_cm⁻¹": 143}, "end": {"trapped_electrons": {"of_the_highest_filled_level": "Sn with 4 O has 21% (and gains 0.80 e), Sn with 5 O has 9% (and gains 0.37 e)", "closest_of_those_metals": "Sn–Sn at 2.94 Å, against 3.75 in the perfect film"}, "metals_about_the_emptied_site": "Sn3"}, "end_over_the_start_eV": {"r²SCAN": -0.23, "HSE06": -0.17, "DD-PBE0": -0.15, "HISS": -0.02, "HSE06, relaxed": -0.17}, "barrier_eV": {"r²SCAN": 1.43, "HSE06": 1.46, "DD-PBE0": 1.49, "HISS": 1.61, "HSE06, relaxed": 1.45}, "barrier's_range_across_methods": {"eV": 0.18, "percent_of_their_mean": 12}, "zero-point_change_eV": -0.06, "rates": {"100 °C": {"prefactor_THz": 330.0, "log10_of_the_rate_per_second": {"r²SCAN": -4.9, "HSE06": -5.2, "DD-PBE0": -5.5, "HISS": -7.3, "HSE06, relaxed": -5.1}, "range_in_decades": 2.4}, "250 °C": {"prefactor_THz": 290.0, "log10_of_the_rate_per_second": {"r²SCAN": 0.6, "HSE06": 0.4, "DD-PBE0": 0.2, "HISS": -1.1, "HSE06, relaxed": 0.5}, "range_in_decades": 1.7}, "400 °C": {"prefactor_THz": 270.0, "log10_of_the_rate_per_second": {"r²SCAN": 3.7, "HSE06": 3.5, "DD-PBE0": 3.3, "HISS": 2.4, "HSE06, relaxed": 3.5}, "range_in_decades": 1.3}}}], "notes": ["The search went on past any minimum in which its electrons stayed on the same two metals, or in the same lone pair of a Sn, Sb or Ge, and counted that as its own site."]}], "note_on_the_runs": "A run of rough relaxations has up to four, with the time of all and the steps of the longest.", "run_times": ["rough r²SCAN relaxations of a search, in our DFT code, 6 runs (153 atoms): 341 to 1,274 s each on 4 vCPUs (AMD EPYC, Intel Xeon).", "rough r²SCAN bands, with their saddles and descents, in our DFT code, 28 runs (153 atoms): 167 to 3,007 s each on 4 vCPUs (AMD EPYC, Intel Xeon).", "r²SCAN saddle search and single point, in our DFT code, 5 runs (153 atoms): 246 to 1,132 s each on 8 vCPUs (AMD EPYC, Intel Xeon).", "single points in HSE06, DD-PBE0, HISS, with the search for lower states, in our DFT code, 8 runs (153 atoms): 36 to 56 s each on one H100.", "HSE06 saddle search and single point, in our DFT code, 4 runs (153 atoms): 26 to 66 s each on one H100.", "r²SCAN relaxation and single point, in our DFT code, 4 runs (153 atoms): 136 to 203 s each on 8 vCPUs (AMD EPYC, Intel Xeon).", "HSE06 relaxation and single point, in our DFT code, 4 runs (153 atoms): 19 to 37 s each on one H100.", "the whole cell's rough r²SCAN force constants, by finite differences, in our DFT code, 7 runs (153 atoms): 132 to 169 s each on one H100.", "single points in r²SCAN, HSE06, DD-PBE0, HISS, with the search for lower states, in our DFT code, 2 runs (153 atoms): 46 to 49 s each on one H100."]}